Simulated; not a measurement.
{"what": "Loss of a proton from Ge(IV) with 2 × chloride, at a net charge of −1", "ligand": {"name": "chloride", "as_a_neutral_molecule": "HCl", "SMILES_without_its_movable_protons,_and_with_its_donors_numbered": "[Cl-:1]"}, "about": "An equilibrium in water at 25 °C and infinite dilution, of the sort that decides what wet etches, cleans and polishes dissolve and keep in solution. A complex here has one central atom, and is given in its lowest form found, with whatever number of bound waters that has. Ions and ligands are crossed to fill series, so many of these species would really precipitate, polymerise or react further, or form too slowly to be seen, and none of that is considered.", "series": ["Loss of a proton from M(IV) with 2 × chloride, at a net charge of −1", "Loss of a proton from Ge(IV) with 2 × L, at a net charge of −1", "Loss of a proton from Ge(IV) with n × chloride, at a net charge of −1", "Loss of a proton from Ge(IV) with 2 × chloride, at a net charge of q"], "method": "The learned potential OrbMol-v2, with a cheap continuum and corrections from DFT, searched the number of bound waters, the donors, the protons' places, the shape and the conformation. The lowest forms were then relaxed in B3LYP-D4 by PySCF, in C-PCM water with SMD's radii, with def2-SVP on H to F, def2-TZVP on heavier atoms (less the main groups' f functions), and diffuse functions on N, chalcogens and halogens.", "no_result": "No stable form of Ge(IV) with 2 × chloride, at a net charge of −2, was found. As DFT relaxed it: in 6 attempts, a ligand came off the centre. That doesn't show that there is none.", "run_times": ["a search by a learned potential (OrbMol-v2, with a cheap continuum), with single points by B3LYP-D4 in C-PCM water in PySCF, 3 runs (3 to 11 atoms): 18 to 80 s each on 8 vCPUs (AMD EPYC).", "relaxation of the likeliest forms by B3LYP-D4 in C-PCM water, in PySCF, 2 runs (9 to 11 atoms): 139 to 158 s each on 8 vCPUs (AMD EPYC).", "a search by a learned potential (OrbMol-v2, with a cheap continuum), with single points and forces by B3LYP-D4 in C-PCM water in PySCF, 2 runs (11 to 12 atoms): 113 s each on 8 vCPUs (AMD EPYC).", "relaxation of the likeliest forms by B3LYP-D4 in C-PCM water, in PySCF (3 atoms): 17 s on 4 vCPUs (AMD EPYC).", "vibrations by B3LYP-D4 in C-PCM water, in PySCF, 2 runs (3 to 9 atoms): 5 to 180 s each on 4 vCPUs (AMD EPYC).", "def2-TZVPD single points in PySCF, in four functionals in SMD water, and in ωB97M-V also in C-PCM and a vacuum, 4 runs (3 to 9 atoms): 11 to 155 s each on 4 vCPUs (AMD EPYC).", "a search for forms with more bound waters by a learned potential (OrbMol-v2, with a cheap continuum), with single points by B3LYP-D4 in C-PCM water in PySCF (12 atoms): 37 s on 8 vCPUs (AMD EPYC).", "a search of outer waters by a learned potential (OrbMol-v2, with a cheap continuum) (45 atoms): 689 s on 32 vCPUs (AMD EPYC).", "relaxation with outer waters by B3LYP-D4 in C-PCM water, in PySCF (45 atoms): 581 s on 16 vCPUs (Intel Xeon)."]}